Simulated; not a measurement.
{"material": "Pnma LaInO₃(110) on Cm AlGa₃N₄(010) [wurtzite (11-20)]", "family": "junctions of semiconductors and insulators", "design": {"substrate": "AlGa3N4", "film": "LaInO3", "fit": 1}, "method": "One abrupt interface between two stoichiometric slabs in vacuum, at 0 K, with the film strained to the substrate. Indices are on the axes of each space group's standard setting. Each crystal was relaxed beforehand in r²SCAN+rVV10 in VASP. The learned potential PET-MAD ranked its faces and endings, and with D3 chose the arrangement, and but for magnetic metals and some other magnets set the film's thinning and inner displacements and each slab's far face, which DFT holds as they are. r²SCAN+rVV10 in our DFT code (PAW, 480 eV, dipole correction) relaxed up to 6 Å on each side of the interface, and the same atoms of each slab alone, for up to three pairs of endings. The values are those of the pair with the highest work of separation less the cost of its two cuts, which is the potential's less what the bare slabs gain in DFT. Band edges are those of the unstrained bulk crystals in HSE06, plus any spin–orbit shift from r²SCAN in VASP, lined up by the atoms' potentials in each slab's middle, and followed to the interface along any field there.", "check_against_measurements": {"summary": "The valence offsets were compared with published measurements on 103 pairs, whatever face was measured, and the conduction offsets on 40, many of them derived from measured gaps. They were 0.91 and 0.93 eV off (root mean square). Half of the valence offsets were within 0.38 eV, but 19 missed by over 1 eV, and the worst by 3.9 eV. Sorted afterwards, those with a face that is said to be made neutral by a partly filled plane, or with a warning of a field, did no better than predicting no change, and those with a gap of over 6 eV were about 1.2 eV off. The work and the dipole are unchecked. About a fifth of the library was added after this comparison: most of its magnets, ordered alloys and semimetals, every crystal of over 24 atoms, and those with Pr, Nd or a noble gas.", "properties": {"valence offset": {"bar": "missed, with a mean error in a change of 0.92 eV, against a bar of 0.35 and 1.76 for predicting no change", "least_change_taken_as_resolved": "0.95 eV"}, "conduction offset": {"bar": "missed, with a mean error in a change of 0.70 eV, against a bar of 0.35 and 1.42 for predicting no change", "least_change_taken_as_resolved": "0.95 eV"}}}, "known_limit": "Our DFT code often warns that a k-mesh, which is shifted off Γ, lacks the crystal's symmetry. For 107 bulk crystals with that warning, the HSE06 gaps were within 0.1 eV of VASP's. Its effect on the slabs is untested.", "warnings": ["AlGa₃N₄ is a small ordered cell, which stands for a crystal whose mixed atoms are usually disordered. Its gap and band edges may differ from a random one's by a few tenths of an eV.", "Nothing tests how far the two crystals would react in time, or whether this interface could be grown. Other faces, endings or oxygen contents can give very different values."], "caution": "Some of these results are doubtful; see the notes after them.", "substrate": {"formula": "AlGa3N4", "space_group": "Cm", "lattice_lengths_A": [11.642, 3.161, 5.475], "face": "(010)", "cells_in_the_ending": 1, "outer_planes_before_relaxing": "AlGa₃N₄, AlGa₃N₄ at 1.6 Å", "on_the_relaxed_bare_face": "each element's outermost atom lies at a depth of 0.0 Å for N, 0.2 Å for Ga and 0.3 Å for Al", "hse06_gap_eV": 3.73, "r2scan_rvv10_gap_without_spin_orbit_coupling_eV": 2.87, "spin_orbit_coupling_included": true, "bare_ionisation_energy_eV": 6.68, "bare_electron_affinity_eV": 2.95}, "film": {"formula": "LaInO3", "space_group": "Pnma", "lattice_lengths_A": [5.941, 8.227, 5.723], "face": "(110)", "cells_in_the_ending": 1, "outer_planes_before_relaxing": "La, O₂ at 0.4 Å, O at 0.8 Å, In₂ at 1.5 Å (the cut goes through a plane of LaO₄, and leaves it partly filled, with O₂)", "on_the_relaxed_bare_face": "each element's outermost atom lies at a depth of 0.0 Å for La, 0.1 Å for O and 1.4 Å for In", "note": "The lattice lengths are the unstrained crystal's, and the bare levels the strained film's.", "hse06_gap_eV": 4.35, "r2scan_rvv10_gap_without_spin_orbit_coupling_eV": 3.51, "spin_orbit_coupling_included": true, "bare_ionisation_energy_eV": 5.76, "bare_electron_affinity_eV": 1.41}, "fit": "1 cell of LaInO₃(110) on 1 of AlGa₃N₄(010), with [001] along [001], in 56.3 Å² and 176 atoms; the film is strained by +1.2% and −4.3% in the plane and +1.8% along its normal", "values": {"valence_offset_eV": -0.67, "conduction_offset_eV": -0.05, "work_of_separation_J_per_m2": 2.15, "shortest_distance_across_A": 1.76, "interface_dipole_eV": -1.59, "alignment": "between types I and II, as the two conduction edges are nearly level"}, "standard_errors": {"work_of_separation_J_per_m2": 0.01, "valence_offset_eV": 0.36, "conduction_offset_eV": 0.36, "interface_dipole_eV": 0.19, "shortest_distance_across_A": 0.02}, "definitions": {"valence_offset_eV": "The film's valence edge less the substrate's.", "conduction_offset_eV": "The film's conduction edge less the substrate's.", "work_of_separation_J_per_m2": "The energy to part the interface into two relaxed slabs, with the film still strained.", "shortest_distance_across_A": "The shortest distance between an atom of the substrate and one of the film.", "interface_dipole_eV": "How far joining raises the film's levels against the substrate's, from where a common vacuum level puts them.", "standard_errors": "Rough allowances for tied endings, a field in a slab, charge in r²SCAN's bands or a semimetal's gap on the k-mesh. They aren't statistical, and leave out the method's own error."}, "search": ["the learned potential PET-MAD, with D3's dispersion, relaxed 64 placings of 2 pairs of endings, and has a work of separation of 2.16 J/m² for this one", "AlGa₃N₄ ends, before relaxing and in one cell of its face, in AlGa₃N₄, AlGa₃N₄ at 1.6 Å", "LaInO₃ ends, before relaxing and in one cell of its face, in La, O₂ at 0.4 Å, O at 0.8 Å, In₂ at 1.5 Å (the cut goes through a plane of LaO₄, and leaves it partly filled, with O₂)", "AlGa₃N₄'s indices are on its ordered cell's axes, and its (010) is the (11-20) face of its parent wurtzite"], "other_endings": ["in the same DFT with LaInO₃ ending in O₂, LaO at 0.6 Å, In₂ at 1.4 Å, LaO at 2.2 Å (the cut goes through a plane of LaO₃, and leaves it partly filled, with O₂), which ranks 0.01 J/m² behind: valence offset −1.38 eV, conduction offset −0.76 eV, dipole −1.21 eV and work of separation 2.17 J/m², with a bare ionisation energy of 6.86 eV for LaInO₃ and O–Al nearest across (its joined cell's furthest atom, of O, moved 1.30 Å; less sure, for a rearranged joined cell and the start of a reaction or of mixing)", "another pair of endings ties with the first, in this ranking or in the potential's alone, so its values could have come first"], "bonding": "shortest distance across 1.76 Å (O–Al, the film's atom first); contacts within 1.17 times their covalent radii and 0.7 Å of both atoms' shortest: O–Al 1.8 per nm² at 1.76 Å, O–Ga 3.6 per nm² at 1.88–1.89 Å, In–N 3.6 per nm² at 2.23–2.30 Å, La–N 1.8 per nm² at 2.35 Å", "structure": {"cell_A": [[5.475, 0.0, 0.0], [0.001, 10.274, 0.0], [0.0, 0.0, 51.84]], "symbols": "Ga Ga Ga Al N N N N Ga Ga Ga Al N N N N Ga Ga Ga Al N N N N Ga Ga Ga Al N N N N Ga Ga Ga Al N N N N Ga Ga Ga Al N N N N Ga Ga Ga Al N N N N Ga Ga Ga Al N N N N Ga Ga Ga Al N N N N Ga Ga Ga Al N N N N Ga Ga Ga Al N N N N Ga Ga Ga Al N N N N La O O O In In O La O O O O La O In In O La O O O O La O In In O La O O O O La O In In O La O O O O La O In In O La O O O O La O In In O La O O O O La O In In O La O O O O La O In In O O O La", "substrate_atoms": 96, "positions_from_the_learned_potential_A": [[2.54, 5.03, 7.04], [1.08, 2.45, 7.06], [2.56, 10.17, 7.04], [1.09, 7.61, 7.07], [2.76, 3.22, 6.9], [0.88, 0.65, 6.79], [2.71, 8.36, 6.85], [0.9, 5.85, 6.83], [5.45, 0.0, 8.36], [3.67, 7.72, 8.37], [5.46, 5.15, 8.36], [3.66, 2.59, 8.39], [0.04, 8.32, 8.42], [3.65, 5.78, 8.4], [5.44, 3.2, 8.41], [3.65, 0.69, 8.4], [2.73, 5.14, 10.01], [0.92, 2.58, 10.02], [2.74, 0.01, 10.02], [0.92, 7.72, 10.02], [2.78, 3.17, 10.0], [0.9, 0.63, 9.98], [2.71, 8.34, 9.99], [0.91, 5.81, 9.99], [5.48, 10.27, 11.57], [3.65, 7.72, 11.57], [0.01, 5.16, 11.57], [3.65, 2.59, 11.57], [0.04, 8.31, 11.57], [3.65, 5.77, 11.57], [5.44, 3.21, 11.57], [3.66, 0.69, 11.57], [2.74, 5.14, 13.15], [0.91, 2.58, 13.15], [2.75, 0.02, 13.15], [0.92, 7.72, 13.15], [2.78, 3.17, 13.15], [0.91, 0.64, 13.15], [2.7, 8.34, 13.15], [0.92, 5.83, 13.15], [5.48, 10.27, 14.74], [3.65, 7.72, 14.74], [0.01, 5.16, 14.74], [3.65, 2.59, 14.74], [0.04, 8.31, 14.74], [3.65, 5.77, 14.74], [5.44, 3.21, 14.74], [3.66, 0.69, 14.74], [2.74, 5.14, 16.32], [0.91, 2.58, 16.32], [2.75, 0.02, 16.32], [0.92, 7.72, 16.32], [2.78, 3.17, 16.32], [0.91, 0.64, 16.32], [2.7, 8.34, 16.32], [0.92, 5.83, 16.32], [5.48, 10.27, 17.9], [3.65, 7.72, 17.9], [0.01, 5.16, 17.9], [3.65, 2.59, 17.9], [0.04, 8.31, 17.9], [3.65, 5.77, 17.9], [5.44, 3.21, 17.9], [3.66, 0.69, 17.9], [2.74, 5.15, 19.49], [0.92, 2.58, 19.47], [2.74, 0.0, 19.44], [0.9, 7.73, 19.5], [2.78, 3.19, 19.46], [0.93, 0.64, 19.45], [2.7, 8.33, 19.49], [0.92, 5.83, 19.48], [5.47, 0.0, 21.01], [3.63, 7.72, 21.09], [0.0, 5.15, 21.02], [3.66, 2.58, 21.01], [0.02, 8.31, 21.1], [3.65, 5.78, 21.11], [5.45, 3.2, 21.05], [3.67, 0.68, 20.98], [2.71, 5.13, 22.69], [0.94, 2.58, 22.65], [2.76, 10.25, 22.54], [0.86, 7.75, 22.73], [2.77, 3.21, 22.56], [0.97, 0.64, 22.55], [2.66, 8.3, 22.7], [0.92, 5.85, 22.66], [5.45, 10.26, 24.01], [3.56, 7.69, 24.32], [5.34, 5.01, 23.95], [3.74, 2.56, 24.02], [5.38, 8.34, 24.28], [3.64, 5.73, 24.41], [5.46, 3.21, 24.2], [3.74, 0.72, 23.94], [0.34, 9.41, 45.05], [1.03, 7.23, 44.78], [3.57, 9.16, 44.75], [5.11, 1.27, 44.38], [3.24, 0.68, 43.63], [0.39, 5.79, 43.57], [1.43, 9.82, 43.04], [2.93, 7.77, 42.83], [2.56, 2.4, 42.7], [4.99, 4.33, 42.49], [2.11, 5.59, 42.38], [5.17, 7.33, 42.23], [0.32, 2.06, 42.26], [4.13, 10.16, 41.87], [0.38, 9.14, 41.21], [3.16, 4.02, 41.4], [2.1, 8.08, 40.62], [0.52, 5.89, 40.32], [0.98, 0.71, 40.27], [4.2, 2.57, 40.14], [1.49, 3.72, 40.03], [3.73, 5.54, 39.86], [3.25, 0.4, 39.73], [4.85, 8.49, 39.46], [3.15, 7.4, 38.85], [0.41, 2.26, 38.85], [1.44, 6.31, 38.19], [3.03, 4.18, 37.93], [2.55, 9.24, 37.84], [4.85, 0.79, 37.66], [2.11, 1.98, 37.59], [5.29, 3.81, 37.41], [0.29, 8.86, 37.32], [4.18, 6.73, 37.06], [0.41, 5.64, 36.4], [3.15, 0.51, 36.4], [2.12, 4.55, 35.74], [0.53, 2.42, 35.48], [1.01, 7.48, 35.39], [4.19, 9.3, 35.21], [1.45, 0.22, 35.14], [3.75, 2.05, 34.96], [3.27, 7.1, 34.87], [4.86, 4.97, 34.61], [3.15, 3.88, 33.95], [0.41, 9.02, 33.95], [1.44, 2.79, 33.28], [3.03, 0.66, 33.03], [2.55, 5.72, 32.93], [4.85, 7.54, 32.76], [2.11, 8.73, 32.69], [5.29, 0.28, 32.51], [0.29, 5.34, 32.42], [4.18, 3.21, 32.16], [0.41, 2.12, 31.5], [3.15, 7.26, 31.5], [2.08, 0.97, 30.91], [0.58, 9.16, 30.55], [1.0, 3.97, 30.41], [4.24, 5.84, 30.27], [1.46, 6.99, 30.21], [3.77, 8.82, 30.22], [3.27, 3.67, 29.85], [4.9, 1.56, 29.7], [3.22, 0.36, 29.26], [0.45, 5.54, 28.92], [1.63, 9.44, 28.3], [3.14, 7.52, 28.21], [2.53, 2.0, 28.13], [4.82, 4.07, 27.78], [2.31, 5.24, 27.95], [5.28, 6.96, 27.47], [0.33, 2.01, 27.55], [4.44, 9.81, 27.65], [0.48, 8.63, 26.46], [3.4, 4.65, 26.3], [2.63, 8.22, 25.88], [0.63, 0.43, 25.72], [2.94, 2.8, 25.58], [2.96, 0.42, 26.12]], "relaxed_positions_A": [[2.54, 5.03, 7.04], [1.08, 2.45, 7.06], [2.56, 10.17, 7.04], [1.09, 7.61, 7.07], [2.76, 3.22, 6.9], [0.88, 0.65, 6.79], [2.71, 8.36, 6.85], [0.9, 5.85, 6.83], [5.45, 0.0, 8.36], [3.67, 7.72, 8.37], [5.46, 5.15, 8.36], [3.66, 2.59, 8.39], [0.04, 8.32, 8.42], [3.65, 5.78, 8.4], [5.44, 3.2, 8.41], [3.65, 0.69, 8.4], [2.73, 5.14, 10.01], [0.92, 2.58, 10.02], [2.74, 0.01, 10.02], [0.92, 7.72, 10.02], [2.78, 3.17, 10.0], [0.9, 0.63, 9.98], [2.71, 8.34, 9.99], [0.91, 5.81, 9.99], [5.48, 10.27, 11.57], [3.65, 7.72, 11.57], [0.01, 5.16, 11.57], [3.65, 2.59, 11.57], [0.04, 8.31, 11.57], [3.65, 5.77, 11.57], [5.44, 3.21, 11.57], [3.66, 0.69, 11.57], [2.74, 5.14, 13.15], [0.91, 2.58, 13.15], [2.75, 0.02, 13.15], [0.92, 7.72, 13.15], [2.78, 3.17, 13.15], [0.91, 0.64, 13.15], [2.7, 8.34, 13.15], [0.92, 5.83, 13.15], [5.48, 10.27, 14.74], [3.65, 7.72, 14.74], [0.01, 5.16, 14.74], [3.65, 2.59, 14.74], [0.04, 8.31, 14.74], [3.65, 5.77, 14.74], [5.44, 3.21, 14.74], [3.66, 0.69, 14.74], [2.74, 5.14, 16.32], [0.91, 2.58, 16.32], [2.75, 0.02, 16.32], [0.92, 7.72, 16.32], [2.78, 3.17, 16.32], [0.91, 0.64, 16.32], [2.7, 8.34, 16.32], [0.92, 5.83, 16.32], [5.48, 10.27, 17.9], [3.65, 7.72, 17.9], [0.01, 5.16, 17.9], [3.65, 2.59, 17.9], [0.04, 8.31, 17.9], [3.65, 5.77, 17.9], [5.44, 3.21, 17.9], [3.66, 0.69, 17.9], [2.74, 5.15, 19.5], [0.92, 2.58, 19.47], [2.74, 0.01, 19.45], [0.9, 7.73, 19.5], [2.78, 3.19, 19.45], [0.92, 0.64, 19.45], [2.7, 8.33, 19.49], [0.92, 5.83, 19.49], [5.47, 0.01, 21.02], [3.63, 7.72, 21.1], [0.0, 5.15, 21.04], [3.66, 2.59, 21.01], [0.02, 8.32, 21.1], [3.65, 5.78, 21.12], [5.45, 3.21, 21.04], [3.67, 0.68, 20.98], [2.71, 5.13, 22.71], [0.94, 2.58, 22.65], [2.76, 10.26, 22.55], [0.86, 7.76, 22.74], [2.77, 3.22, 22.55], [0.97, 0.64, 22.56], [2.66, 8.31, 22.7], [0.92, 5.86, 22.67], [5.45, 10.27, 24.04], [3.56, 7.69, 24.34], [5.34, 5.04, 23.98], [3.73, 2.57, 24.03], [5.38, 8.34, 24.29], [3.63, 5.74, 24.42], [5.45, 3.23, 24.15], [3.74, 0.74, 23.95], [0.34, 9.41, 45.09], [1.04, 7.23, 44.83], [3.58, 9.16, 44.8], [5.12, 1.27, 44.43], [3.25, 0.67, 43.67], [0.4, 5.79, 43.62], [1.44, 9.81, 43.08], [2.94, 7.77, 42.88], [2.57, 2.39, 42.75], [5.0, 4.33, 42.54], [2.12, 5.59, 42.43], [5.17, 7.32, 42.28], [0.32, 2.06, 42.31], [4.14, 10.16, 41.91], [0.39, 9.14, 41.26], [3.16, 4.01, 41.45], [2.11, 8.07, 40.66], [0.53, 5.88, 40.37], [0.99, 0.71, 40.31], [4.21, 2.57, 40.18], [1.5, 3.71, 40.08], [3.73, 5.54, 39.9], [3.26, 0.39, 39.78], [4.86, 8.49, 39.5], [3.15, 7.4, 38.9], [0.42, 2.26, 38.9], [1.45, 6.31, 38.23], [3.04, 4.18, 37.97], [2.56, 9.24, 37.88], [4.86, 0.79, 37.7], [2.12, 1.97, 37.64], [5.29, 3.8, 37.46], [0.3, 8.86, 37.37], [4.18, 6.73, 37.11], [0.42, 5.64, 36.45], [3.15, 0.5, 36.44], [2.12, 4.55, 35.78], [0.53, 2.42, 35.52], [1.02, 7.48, 35.43], [4.19, 9.3, 35.25], [1.46, 0.22, 35.18], [3.75, 2.04, 35.01], [3.27, 7.1, 34.92], [4.86, 4.97, 34.66], [3.15, 3.88, 33.99], [0.42, 9.01, 33.99], [1.45, 2.79, 33.33], [3.04, 0.65, 33.07], [2.56, 5.71, 32.98], [4.86, 7.54, 32.8], [2.12, 8.73, 32.73], [5.29, 0.28, 32.56], [0.3, 5.34, 32.47], [4.18, 3.21, 32.21], [0.42, 2.12, 31.54], [3.15, 7.25, 31.54], [2.08, 0.96, 30.94], [0.58, 9.15, 30.6], [1.0, 3.95, 30.43], [4.25, 5.84, 30.3], [1.46, 6.99, 30.25], [3.77, 8.82, 30.26], [3.28, 3.67, 29.91], [4.89, 1.54, 29.77], [3.22, 0.35, 29.3], [0.45, 5.54, 28.95], [1.63, 9.46, 28.32], [3.14, 7.52, 28.25], [2.56, 2.01, 28.15], [4.83, 4.06, 27.81], [2.32, 5.25, 27.97], [5.28, 6.95, 27.48], [0.34, 1.98, 27.66], [4.44, 9.81, 27.69], [0.48, 8.63, 26.49], [3.4, 4.64, 26.35], [2.63, 8.23, 25.89], [0.63, 0.44, 25.75], [2.93, 2.82, 25.57], [2.97, 0.43, 26.15]], "largest_force_eV_per_A": 0.062}, "notes_on_the_results": {"warnings": ["LaInO₃'s bare levels, and so the dipole, are those of its partly filled plane, and may be far from a real surface's. So may the line-up, where the crystals hardly bond.", "The joined cell has rearranged, moving an atom of O in LaInO₃ by 1.4 Å, and another search could end elsewhere."]}, "run_times": ["structure search with the learned potential PET-MAD and D3 (176 atoms): 915 s on 16 vCPUs (AMD EPYC).", "r²SCAN+rVV10 potentials and edges of a bulk crystal in our DFT code, 2 runs (8 to 20 atoms): 8 to 13 s each on 16 vCPUs (AMD EPYC, Intel Xeon).", "HSE06 band edges of a bulk crystal in our DFT code (8 atoms): 14 s on 16 vCPUs (Intel Xeon).", "HSE06 band edges of a bulk crystal in our DFT code (20 atoms): 16 s on 60 vCPUs (AMD EPYC).", "r²SCAN+rVV10 relaxation of a slab in our DFT code, 5 runs (80 to 176 atoms): 55 to 1,128 s each on 16 vCPUs (AMD EPYC, Intel Xeon).", "r²SCAN+rVV10 single point of a slab in our DFT code, 5 runs (80 to 176 atoms): 29 to 274 s each on 16 vCPUs (AMD EPYC, Intel Xeon)."]}